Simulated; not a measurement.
{"material": "P-6m2 TaN(10-10) on P-6m2 InSe(0001)", "family": "metals on semiconductors and insulators", "design": {"substrate": "InSe P-6m2", "film": "TaN P-6m2", "fit": 1}, "method": "One abrupt interface between two stoichiometric slabs in vacuum, at 0 K, with the film strained to the substrate. Indices are on the axes of each space group's standard setting. Each crystal was relaxed beforehand in r²SCAN+rVV10 in VASP. The learned potential PET-MAD ranked its faces and endings, and with D3 chose the arrangement, and but for magnetic metals and some other magnets set the film's thinning and inner displacements and each slab's far face, which DFT holds as they are. r²SCAN+rVV10 in our DFT code (PAW, 480 eV, dipole correction) relaxed up to 6 Å on each side of the interface, and the same atoms of each slab alone, for up to three pairs of endings. The values are those of the pair with the highest work of separation less the cost of its two cuts, which is the potential's less what the bare slabs gain in DFT. Band edges are those of the unstrained bulk crystals in HSE06, plus any spin–orbit shift from r²SCAN in VASP, lined up by the atoms' potentials in each slab's middle, and followed to the interface along any field there.", "check_against_measurements": {"summary": "The barriers were compared with published measurements on 249 pairs, whatever face was measured and with a pair's two barriers related by its measured gap, and were 0.45 eV off for electrons and 0.53 for holes (root mean square), with the largest misses on wide gaps. Their differences between two substrates under one metal beat predicting none, though for electrons only narrowly without the gaps of over 5 eV, but those between two metals on one substrate didn't: they were 0.44 eV off against 0.38, though 70% of those measured at 0.2 eV or more had the right sign. The works were compared with those of 62 pairs, mostly from liquid drops on ceramics or glass and then raised by 28% (the median by which the solid metals' calculated surface energies exceed their liquids' measured surface tensions), and were 0.76 J/m² too high on average, most of all on nitrides, SiC and diamond, and their differences were worse than predicting none (1.04 against 0.54 J/m²). The dipole is unchecked. Where two metals' barriers were calculated to differ by 0.65 eV or more, the measured difference was typically a third of that, so a ranking of metals is the calculation's, and may not hold in real contacts. The 25 electron barriers that were calculated at 0.6 eV or less, with 1.5 eV or more for holes, were 0.5 eV too low on average. About a fifth of the library was added after this comparison: most of its magnets, ordered alloys and semimetals, every crystal of over 24 atoms, and those with Pr, Nd or a noble gas. Eleven electron barriers with those metals, seven of them Cr's, were then 0.77 eV off, or 0.43 without Cr on BN, which was 2.2 eV too low. Three more were stopped unfinished.", "properties": {"electron barrier": {"bar": "missed, with an error in a change of substrate of 0.63 eV, against a bar of 0.40 and 1.31 for predicting no change", "least_change_taken_as_resolved": "0.65 eV"}, "hole barrier": {"bar": "missed, with an error in a change of substrate of 0.80 eV, against a bar of 0.40 and 1.71 for predicting no change", "least_change_taken_as_resolved": "0.8 eV"}}, "failed": {"a barrier's change between two metals on one substrate": "an error of 0.44 eV, against a bar of 0.40 and 0.38 for predicting no change", "work of separation": "an error in a change of 1.04 J/m², against a bar of 0.45 and 0.54 for predicting no change"}}, "known_limit": "Against measurements of liquid metals on crystals with a gap, this method's works of separation did worse than predicting no change. They are those of ideal, clean faces, and can be many times the measured ones, above all on diamond, SiC and nitrides.", "warnings": ["Nothing tests whether the two crystals would react, or whether this interface could be grown. Other faces, endings or oxygen contents can give very different values."], "substrate": {"formula": "InSe", "space_group": "P-6m2", "lattice_lengths_A": [4.026, 4.026, 16.891], "face": "(0001)", "cells_in_the_ending": 1, "outer_planes_before_relaxing": "Se, In at 1.3 Å", "hse06_gap_eV": 1.1, "r2scan_rvv10_gap_without_spin_orbit_coupling_eV": 0.79, "spin_orbit_coupling_included": true, "bare_ionisation_energy_eV": 5.66, "bare_electron_affinity_eV": 4.56}, "film": {"formula": "TaN", "space_group": "P-6m2", "lattice_lengths_A": [2.931, 2.931, 2.881], "face": "(10-10)", "cells_in_the_ending": 1, "outer_planes_before_relaxing": "N, Ta at 0.8 Å, N at 2.5 Å", "note": "The lattice lengths are the unstrained crystal's, and the bare levels the strained film's.", "bare_work_function_eV": 5.47}, "fit": "5 cells of TaN(10-10) on 3 of InSe(0001), with [1-213] along [11-20], in 42.1 Å² and 98 atoms; the film is strained by +2.0% and −2.2% in the plane and +0.3% along its normal", "values": {"electron_barrier_eV": 0.88, "hole_barrier_eV": 0.22, "work_of_separation_J_per_m2": 0.32, "shortest_distance_across_A": 3.26, "interface_dipole_eV": 0.02}, "standard_errors": {}, "definitions": {"electron_barrier_eV": "The substrate's conduction edge less the Fermi level.", "hole_barrier_eV": "The Fermi level less the substrate's valence edge.", "work_of_separation_J_per_m2": "The energy to part the interface into two relaxed slabs, with the film still strained.", "shortest_distance_across_A": "The shortest distance between an atom of the substrate and one of the film.", "interface_dipole_eV": "How far joining raises the film's levels against the substrate's, from where a common vacuum level puts them."}, "search": ["the learned potential PET-MAD, with D3's dispersion, relaxed 32 placings, and has a work of separation of 0.29 J/m² for this one", "InSe ends, before relaxing and in one cell of its face, in Se, In at 1.3 Å", "TaN ends, before relaxing and in one cell of its face, in N, Ta at 0.8 Å, N at 2.5 Å"], "other_endings": [], "bonding": "shortest distance across 3.26 Å (N–Se, the film's atom first); contacts within 1.17 times their covalent radii and 0.7 Å of both atoms' shortest: none", "structure": {"cell_A": [[4.026, 0.0, 0.0], [-2.013, 10.46, 0.0], [0.0, 0.0, 57.6]], "symbols": "Se In In Se Se In In Se Se In In Se Se In In Se Se In In Se Se In In Se Se In In Se Se In In Se Se In In Se Se In In Se Se In In Se Se In In Se Ta N Ta N Ta N Ta N Ta N Ta N Ta N Ta N Ta N Ta N Ta N Ta N Ta N Ta N Ta N Ta N Ta N Ta N Ta N Ta N Ta N Ta N Ta N Ta N Ta N", "substrate_atoms": 48, "positions_from_the_learned_potential_A": [[0.0, 0.01, 6.51], [0.0, 2.33, 7.78], [0.0, 2.32, 10.57], [0.0, 0.0, 11.84], [2.01, 1.16, 14.96], [0.0, 0.0, 16.23], [0.0, 0.0, 19.01], [2.01, 1.16, 20.28], [0.0, 0.0, 23.4], [0.0, 2.32, 24.67], [0.0, 2.32, 27.46], [0.0, 0.0, 28.73], [2.01, 1.16, 31.85], [-2.01, 10.46, 33.11], [2.01, 10.44, 35.9], [2.01, 1.14, 37.14], [2.02, 3.49, 6.51], [2.02, 5.82, 7.78], [2.01, 5.81, 10.57], [2.01, 3.49, 11.84], [0.0, 4.65, 14.96], [2.01, 3.49, 16.23], [2.01, 3.49, 19.01], [0.0, 4.65, 20.28], [2.01, 3.49, 23.4], [2.01, 5.81, 24.67], [2.01, 5.81, 27.46], [2.01, 3.49, 28.73], [0.0, 4.65, 31.85], [2.01, 3.49, 33.11], [2.0, 3.49, 35.91], [-0.01, 4.67, 37.14], [0.0, 6.98, 6.51], [0.0, 9.3, 7.78], [0.0, 9.3, 10.57], [0.0, 6.97, 11.84], [2.01, 8.14, 14.96], [0.0, 6.97, 16.23], [0.0, 6.97, 19.01], [2.01, 8.14, 20.28], [0.0, 6.97, 23.4], [0.0, 9.3, 24.67], [0.0, 9.3, 27.46], [0.0, 6.97, 28.73], [2.01, 8.14, 31.85], [-0.0, 6.98, 33.12], [-0.01, 7.0, 35.91], [2.0, 8.14, 37.19], [-0.03, 1.89, 51.09], [-0.03, 3.98, 50.25], [2.99, 2.93, 48.57], [2.99, 5.02, 47.71], [-0.03, 1.88, 46.03], [-0.03, 3.97, 45.18], [3.0, 2.92, 43.49], [3.0, 5.02, 42.66], [1.99, 3.97, 40.89], [-0.02, 3.96, 40.29], [-0.03, 6.07, 51.09], [-0.03, 8.16, 50.25], [-1.04, 7.11, 48.57], [-1.04, 9.2, 47.71], [-0.03, 6.06, 46.03], [-0.03, 8.15, 45.18], [-1.03, 7.11, 43.47], [-1.03, 9.2, 42.64], [1.99, 8.15, 40.84], [-0.03, 8.15, 40.26], [1.98, 3.98, 51.09], [1.98, 6.07, 50.25], [0.97, 5.02, 48.57], [0.97, 7.11, 47.71], [1.98, 3.97, 46.03], [1.99, 6.06, 45.18], [0.98, 5.02, 43.48], [0.98, 7.11, 42.64], [-0.02, 6.06, 40.88], [1.99, 6.05, 40.27], [-0.03, 10.25, 51.09], [1.98, 1.88, 50.25], [0.97, 0.84, 48.57], [0.97, 2.93, 47.71], [-0.03, 10.25, 46.03], [1.99, 1.88, 45.18], [0.98, 0.83, 43.48], [0.98, 2.92, 42.66], [-0.02, 1.88, 40.89], [1.99, 1.89, 40.29], [1.98, 8.16, 51.09], [1.98, 10.25, 50.25], [0.97, 9.2, 48.57], [2.99, 0.83, 47.71], [1.98, 8.15, 46.03], [1.99, 10.25, 45.18], [0.98, 9.2, 43.47], [3.0, 0.83, 42.65], [-0.03, 10.25, 40.88], [1.99, 10.26, 40.27]], "relaxed_positions_A": [[0.0, 0.01, 6.51], [0.0, 2.33, 7.78], [0.0, 2.32, 10.57], [0.0, 0.0, 11.84], [2.01, 1.16, 14.96], [0.0, 0.0, 16.23], [0.0, 0.0, 19.01], [2.01, 1.16, 20.28], [0.0, 0.0, 23.4], [0.0, 2.32, 24.67], [0.0, 2.32, 27.46], [0.0, 0.0, 28.73], [2.01, 1.16, 31.85], [-2.01, 10.46, 33.11], [2.01, 10.44, 35.88], [2.01, 1.15, 37.13], [2.02, 3.49, 6.51], [2.02, 5.82, 7.78], [2.01, 5.81, 10.57], [2.01, 3.49, 11.84], [0.0, 4.65, 14.96], [2.01, 3.49, 16.23], [2.01, 3.49, 19.01], [0.0, 4.65, 20.28], [2.01, 3.49, 23.4], [2.01, 5.81, 24.67], [2.01, 5.81, 27.46], [2.01, 3.49, 28.73], [0.0, 4.65, 31.85], [2.01, 3.49, 33.11], [2.01, 3.49, 35.88], [0.0, 4.66, 37.13], [0.0, 6.98, 6.51], [0.0, 9.3, 7.78], [0.0, 9.3, 10.57], [0.0, 6.97, 11.84], [2.01, 8.14, 14.96], [0.0, 6.97, 16.23], [0.0, 6.97, 19.01], [2.01, 8.14, 20.28], [0.0, 6.97, 23.4], [0.0, 9.3, 24.67], [0.0, 9.3, 27.46], [0.0, 6.97, 28.73], [2.01, 8.14, 31.85], [-0.0, 6.98, 33.11], [-0.0, 7.0, 35.9], [2.01, 8.14, 37.19], [-0.03, 1.89, 51.1], [-0.03, 3.98, 50.26], [2.99, 2.93, 48.58], [2.99, 5.02, 47.72], [-0.03, 1.88, 46.04], [-0.02, 3.97, 45.19], [3.0, 2.92, 43.5], [2.99, 5.02, 42.66], [1.99, 3.97, 40.91], [-0.03, 3.96, 40.32], [-0.03, 6.07, 51.1], [-0.03, 8.16, 50.26], [-1.03, 7.11, 48.58], [-1.04, 9.2, 47.72], [-0.03, 6.06, 46.04], [-0.02, 8.15, 45.19], [-1.03, 7.11, 43.49], [-1.03, 9.2, 42.64], [1.99, 8.15, 40.87], [-0.02, 8.15, 40.28], [1.98, 3.98, 51.1], [1.98, 6.07, 50.26], [0.98, 5.02, 48.58], [0.98, 7.11, 47.72], [1.99, 3.97, 46.04], [1.99, 6.06, 45.19], [0.98, 5.02, 43.49], [0.98, 7.11, 42.64], [-0.03, 6.06, 40.89], [1.99, 6.05, 40.29], [-0.03, 10.25, 51.1], [1.98, 1.88, 50.26], [0.98, 0.84, 48.58], [0.98, 2.93, 47.72], [-0.03, 10.25, 46.04], [1.99, 1.88, 45.19], [0.98, 0.83, 43.49], [0.98, 2.92, 42.66], [-0.02, 1.88, 40.91], [1.99, 1.89, 40.32], [1.98, 8.16, 51.1], [1.98, 10.25, 50.26], [0.98, 9.2, 48.58], [2.99, 0.83, 47.72], [1.99, 8.15, 46.04], [1.99, 10.24, 45.19], [0.98, 9.2, 43.49], [3.0, 0.83, 42.65], [-0.02, 10.25, 40.89], [1.99, 10.26, 40.29]], "largest_force_eV_per_A": 0.066}, "run_times": ["structure search with the learned potential PET-MAD and D3 (98 atoms): 118 s on 16 vCPUs (AMD EPYC).", "r²SCAN+rVV10 potentials and edges of a bulk crystal in our DFT code (8 atoms): 7 s on 16 vCPUs (AMD EPYC).", "HSE06 band edges of a bulk crystal in our DFT code (8 atoms): 10 s on 16 vCPUs (AMD EPYC).", "r²SCAN+rVV10 relaxation of a slab in our DFT code, 3 runs (48 to 98 atoms): 28 to 189 s each on 16 vCPUs (AMD EPYC).", "r²SCAN+rVV10 single point of a slab in our DFT code, 3 runs (48 to 98 atoms): 77 to 344 s each on 16 vCPUs (AMD EPYC, Intel Xeon)."]}